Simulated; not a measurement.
{"reaction": "Rh(hfac)(CO)2 + SiH3N(CH3)2 → Rh(N(CH3)2)(CO)2 + SiH3OC(CF3)(CHC(CF3)(O))", "what": "Exchange of ligands in the gas: hfac on Rh changes places with N(CH3)2 on the Si of SiH3N(CH3)2.", "abbreviations": {"hfac": "hexafluoroacetylacetonate, C5HO2F6"}, "about": "One reaction of two uncharged molecules in the gas. The first is a precursor for atomic layer or chemical vapour deposition, a fragment of one or the product of its earlier exchanges, and the other a co-reactant, etchant, by-product or radical that it may meet. Such reactions run where doses overlap, and are only analogues of those on a surface. The reaction was listed by rule, so the same pair may react faster in another way, and its molecules may never have been made. Each is taken as a monomer, though some, such as BH3 and many of Al's, dimerise. Formulas show which atoms are joined, and no multiple bonds.", "method": {"program": "PySCF 2.15.1, in Gaussian basis sets with density fitting. Elements beyond Kr have scalar-relativistic core potentials, and lighter ones no relativity.", "search": "The learned potential OrbMol-v2 searched each molecule's shapes, conformers and spins. It sought the path from random guesses with the bonds half made, and by drawing the free molecules together, and followed each saddle down on both sides. Isomers of one complex are taken to interconvert freely.", "structures": "The lowest few forms of each molecule and the lowest path's saddles were relaxed in ωB97X-D3(BJ), in def2-TZVP with def2-SVP on C and H. So were that path's intermediates, and the reactants' complex and the deepest one where the potential binds them by over 34 kJ/mol, in one whole spin. That functional also gave the harmonic vibrations (by finite differences), the dipoles, the Mayer bond orders and the Hirshfeld charges, whose free atoms are spherical, spin-restricted Hartree–Fock ones.", "energies": "Single points on those structures in def2-TZVPD, with no counterpoise correction. ωB97M-V is the main method, and each molecule has the spin that is lowest in it. Open shells are unrestricted, and so is a singlet saddle, pair's complex or molecule with a partly filled d shell, where ωB97X-D3(BJ) finds that lower. Those states were tested for stability only in that functional, from which the others start. The d⁰ molecules of Cr, Ru and Os were tested too, unless a doubt says otherwise, but are taken as open shells only where all four functionals prefer that by 8 kJ/mol or more, since exact exchange favours it. Other singlet molecules are restricted and untested. r²SCAN has no exact exchange, and usually puts barriers too low. Spin–orbit coupling is left out, but for the levels of free O, OH and halogen atoms, which are from separate first-order PBE0 runs in our DFT code.", "thermal_terms": "Ideal gases at 1 bar, of rigid rotors with unscaled harmonic vibrations, each in one conformer. The entropy of modes under about 100 cm⁻¹ is damped by Grimme's formula. All the methods share these terms.", "rates": "Transition-state theory from the free reactants over each saddle, with Eckart's tunnelling. That is in series with their meeting, as hard spheres 5 Å across, and with the products' parting, by detailed balance with such a meeting (or for a single product, with its falling apart at kT/h). They're forward rates, in the limit of high pressure, with any complex in a steady state. An error of 10 kJ/mol changes one eightfold at 300 °C. The shared entropies' error can be tenfold too, and isn't in the spread."}, "known_errors": ["Against measurements on small molecules, ωB97M-V missed three of our five marks. Its reaction enthalpies are off by 7 kJ/mol on average (8%) in 27 cases with no transition metal, which passed, and by 20 (24%) in 14 with one, which missed. Its 16 rates of abstraction are off threefold on average, which passed. Its 12 other rates are off twentyfold, and their changes between like cases by 106%, which missed. The worst are its only two of transition metals: Ti(NMe2)4 with NH3 is ten million times too slow, for no known reason, and Fe(CO)4 with H2, which changes spin, 20,000 times too fast. Its 20 activation energies are off by 7 kJ/mol (42%), which missed. In that order CCSD(T), which lacks that Ti case, is off by 6%, 16%, elevenfold, eightfold and 21%. Four more cases have no calculated rate. Nearly all the rates are of silanes and germanes, and none is of Mo, W, Ru, Rh or Ir, nor of an exchange between centres, a silylation, an addition to an oxo or a transfer of O.", "In 47 random cases with a rate, most of them small, a separate search from other random starts gave one over ten times higher in 1 (2%), by 300,000 times, and over ten times lower in 2.", "DFT refines only the potential's lowest saddle for a stage, unless that fails. "], "molecules": {"Rh(hfac)(CO)2": {"spin": "singlet", "reacting_bonds": ["Rh–O 2.05 Å, order 0.37; summed over that group's 2 donor atoms, 0.74"], "charges_e": ["Rh +0.25"], "dipole_D": 1.22, "symmetry_number": 2}, "SiH3N(CH3)2": {"spin": "singlet", "reacting_bonds": ["Si–N 1.72 Å, order 1.11"], "charges_e": ["Si +0.34"], "dipole_D": 1.06, "symmetry_number": 1}, "Rh(N(CH3)2)(CO)2": {"spin": "singlet", "reacting_bonds": ["Rh–N 1.91 Å, order 0.80"], "charges_e": ["Rh +0.22"], "dipole_D": 1.55, "symmetry_number": 1}, "SiH3OC(CF3)(CHC(CF3)(O))": {"spin": "singlet", "reacting_bonds": ["Si–O 1.69 Å, order 0.90; summed over that group's 2 donor atoms, 0.99"], "charges_e": ["Si +0.40"], "dipole_D": 0.9, "symmetry_number": 1}}, "reaction_enthalpy_at_298_K_kJ_mol": {"ωB97M-V": 153.6, "PW6B95-D3(BJ)": 142.9, "PBE0-D3(BJ)": 143.0, "r²SCAN-D4": 136.8, "range": "16.8 kJ/mol, 12% of their mean size", "signs": "agree"}, "of_which_zero_point_kJ_mol": -1.5, "reaction_entropy_at_298_K_J_mol_K": 25.8, "ωB97M-V_reaction_free_energy_at_1_bar_kJ_mol": {"100 °C": 144.2, "200 °C": 142.0, "300 °C": 139.8, "400 °C": 137.7}, "paths": [{"whole_spin": "singlet", "tries": 216, "path": "The lowest that one search found. A lower one may exist.", "another_search": "Those tries were in two searches, of which the other gave a path that DFT didn't confirm whole.", "stages": [{"no_barrier": "On the potential the free products can fall together into the reactants' complex with no barrier. ωB97X-D3(BJ) single points at 27 places on that approach, from +5 to -184 kJ/mol over those molecules in their lowest spins, show none over 4 kJ/mol, though one between two of them wouldn't show, and that functional and basis tend to bind more than ωB97M-V does."}], "lowest_complexes_found": [{"what": "the products' complex", "enthalpy_over_the_free_reactants_at_298_K_kJ_mol": {"ωB97M-V": -25.5, "PW6B95-D3(BJ)": -26.0, "PBE0-D3(BJ)": -26.9, "r²SCAN-D4": -23.5, "range": "3.4 kJ/mol, 13% of their mean size", "signs": "agree"}, "entropy_at_298_K_J_mol_K": -206.7, "parting": ["Rh–O 3.11 Å, order 0.00", "Si–N 1.85 Å, order 0.85"], "forming": ["Rh–N 2.10 Å, order 0.36", "Si–O 1.85 Å, order 0.65; summed over that group's 2 donor atoms, 1.15"], "other_bonds_between_the_two": ["Rh–Si 2.69 Å, order 0.23", "Rh–H 1.68 Å, order 0.48"], "charge_on_the_first_reactants_atoms_e": 0.06}]}], "rates": {"no_saddle": "The methods enter only by the reaction's free energy, so their agreement says nothing of the rate's error.", "°C": [100, 200, 300, 400], "log10_rate_constant_cm3_per_molecule_and_s": {"ωB97M-V": [-29.9, -25.3, -22.3, -20.2], "PW6B95-D3(BJ)": [-28.4, -24.1, -21.4, -19.4], "PBE0-D3(BJ)": [-28.4, -24.1, -21.4, -19.4], "r²SCAN-D4": [-27.5, -23.4, -20.8, -18.9], "range": [2.4, 1.9, 1.5, 1.3]}, "ωB97M-V_log10_chance_per_collision": [-20.3, -15.8, -12.9, -10.8], "ωB97M-V_limited_at_300_°C_by": "the products' parting, so this is only a ceiling, and the need to line up can make the real rate far lower"}, "run_times": ["search over shapes, conformers and spins, with the learned potential OrbMol-v2, 4 runs (13 to 19 atoms): 20 to 90 s each on 4 vCPUs (AMD EPYC, Intel Xeon).", "ωB97X-D3(BJ) relaxations and vibrations, and single points in four functionals, in PySCF (19 atoms): 2,607 s on 32 vCPUs (Intel Xeon).", "ωB97X-D3(BJ) relaxations and vibrations, and single points in four functionals, in PySCF (13 atoms): 245 s on 4 vCPUs (AMD EPYC).", "ωB97X-D3(BJ) relaxations and vibrations, and single points in four functionals, in PySCF (14 atoms): 1,652 s on 8 vCPUs (AMD EPYC).", "ωB97X-D3(BJ) relaxations and vibrations, and single points in four functionals, in PySCF (18 atoms): 1,973 s on 16 vCPUs (AMD EPYC).", "search for a reaction's path, with the learned potential OrbMol-v2, 3 runs (32 atoms): 1,403 to 2,308 s each on 16 vCPUs (AMD EPYC).", "ωB97X-D3(BJ) saddle search and vibrations, and single points in four functionals, in PySCF (32 atoms): 49,956 s on 32 vCPUs (AMD EPYC).", "ωB97X-D3(BJ) relaxation of a complex, its vibrations, and single points in four functionals, in PySCF, 2 runs (32 atoms): 11,521 to 19,896 s each on 32 vCPUs (AMD EPYC).", "ωB97X-D3(BJ) single points along a path, in PySCF (32 atoms): 5,595 s on 32 vCPUs (AMD EPYC)."]}